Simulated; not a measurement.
{"material": "Fm-3m InTe(111) on Pnnm FeP₂(001)", "family": "metals on semiconductors and insulators", "design": {"substrate": "FeP2", "film": "InTe", "fit": 1}, "method": "One abrupt interface between two stoichiometric slabs in vacuum, at 0 K, with the film strained to the substrate. Indices are on the axes of each space group's standard setting. Each crystal was relaxed beforehand in r²SCAN+rVV10 in VASP. The learned potential PET-MAD ranked its faces and endings, and with D3 chose the arrangement, and but for magnetic metals and some other magnets set the film's thinning and inner displacements and each slab's far face, which DFT holds as they are. r²SCAN+rVV10 in our DFT code (PAW, 480 eV, dipole correction) relaxed up to 6 Å on each side of the interface, and the same atoms of each slab alone, for up to three pairs of endings. The values are those of the pair with the highest work of separation less the cost of its two cuts, which is the potential's less what the bare slabs gain in DFT. Band edges are those of the unstrained bulk crystals in HSE06, plus any spin–orbit shift from r²SCAN in VASP, lined up by the atoms' potentials in each slab's middle, and followed to the interface along any field there.", "check_against_measurements": {"summary": "The barriers were compared with published measurements on 249 pairs, whatever face was measured and with a pair's two barriers related by its measured gap, and were 0.45 eV off for electrons and 0.53 for holes (root mean square), with the largest misses on wide gaps. Their differences between two substrates under one metal beat predicting none, though for electrons only narrowly without the gaps of over 5 eV, but those between two metals on one substrate didn't: they were 0.44 eV off against 0.38, though 70% of those measured at 0.2 eV or more had the right sign. The works were compared with those of 62 pairs, mostly from liquid drops on ceramics or glass and then raised by 28% (the median by which the solid metals' calculated surface energies exceed their liquids' measured surface tensions), and were 0.76 J/m² too high on average, most of all on nitrides, SiC and diamond, and their differences were worse than predicting none (1.04 against 0.54 J/m²). The dipole is unchecked. Where two metals' barriers were calculated to differ by 0.65 eV or more, the measured difference was typically a third of that, so a ranking of metals is the calculation's, and may not hold in real contacts. The 25 electron barriers that were calculated at 0.6 eV or less, with 1.5 eV or more for holes, were 0.5 eV too low on average. About a fifth of the library was added after this comparison: most of its magnets, ordered alloys and semimetals, every crystal of over 24 atoms, and those with Pr, Nd or a noble gas. Eleven electron barriers with those metals, seven of them Cr's, were then 0.77 eV off, or 0.43 without Cr on BN, which was 2.2 eV too low. Three more were stopped unfinished.", "properties": {"electron barrier": {"bar": "missed, with an error in a change of substrate of 0.63 eV, against a bar of 0.40 and 1.31 for predicting no change", "least_change_taken_as_resolved": "0.65 eV"}, "hole barrier": {"bar": "missed, with an error in a change of substrate of 0.80 eV, against a bar of 0.40 and 1.71 for predicting no change", "least_change_taken_as_resolved": "0.8 eV"}}, "failed": {"a barrier's change between two metals on one substrate": "an error of 0.44 eV, against a bar of 0.40 and 0.38 for predicting no change", "work of separation": "an error in a change of 1.04 J/m², against a bar of 0.45 and 0.54 for predicting no change"}}, "known_limit": "Against measurements of liquid metals on crystals with a gap, this method's works of separation did worse than predicting no change. They are those of ideal, clean faces, and can be many times the measured ones, above all on diamond, SiC and nitrides.", "warnings": ["Nothing tests how far the two crystals would react in time, or whether this interface could be grown. Other faces, endings or oxygen contents can give very different values."], "caution": "Some of these results are doubtful; see the notes after them.", "substrate": {"formula": "FeP2", "space_group": "Pnnm", "lattice_lengths_A": [4.918, 5.621, 2.711], "face": "(001)", "cells_in_the_ending": 1, "outer_planes_before_relaxing": "FeP₂, FeP₂ at 1.4 Å, FeP₂ at 2.7 Å", "on_the_relaxed_bare_face": "each element's outermost atom lies at a depth of 0.0 Å for P and 0.0 Å for Fe", "hse06_gap_eV": 1.61, "r2scan_rvv10_gap_without_spin_orbit_coupling_eV": 0.68, "spin_orbit_coupling_included": false, "bare_ionisation_energy_eV": 5.74, "bare_electron_affinity_eV": 4.13}, "film": {"formula": "InTe", "space_group": "Fm-3m", "lattice_lengths_A": [6.197, 6.197, 6.197], "face": "(111)", "cells_in_the_ending": 1, "outer_planes_before_relaxing": "In, Te at 1.8 Å", "on_the_relaxed_bare_face": "each element's outermost atom lies at a depth of 0.0 Å for In and 1.9 Å for Te", "note": "The lattice lengths are the unstrained crystal's, and the bare levels the strained film's.", "bare_work_function_eV": 4.12}, "fit": "7 cells of InTe(111) on 4 of FeP₂(001), with [12-3] along [010], in 110.6 Å² and 260 atoms; the film is strained by −2.0% and −3.0% in the plane and +2.9% along its normal", "values": {"electron_barrier_eV": 0.79, "hole_barrier_eV": 0.83, "work_of_separation_J_per_m2": 1.59, "shortest_distance_across_A": 2.49, "interface_dipole_eV": -0.8}, "standard_errors": {}, "definitions": {"electron_barrier_eV": "The substrate's conduction edge less the Fermi level.", "hole_barrier_eV": "The Fermi level less the substrate's valence edge.", "work_of_separation_J_per_m2": "The energy to part the interface into two relaxed slabs, with the film still strained.", "shortest_distance_across_A": "The shortest distance between an atom of the substrate and one of the film.", "interface_dipole_eV": "How far joining raises the film's levels against the substrate's, from where a common vacuum level puts them."}, "search": ["the learned potential PET-MAD, with D3's dispersion, relaxed 32 placings of 2 pairs of endings, and has a work of separation of 1.43 J/m² for this one", "FeP₂ ends, before relaxing and in one cell of its face, in FeP₂, FeP₂ at 1.4 Å, FeP₂ at 2.7 Å", "InTe ends, before relaxing and in one cell of its face, in In, Te at 1.8 Å"], "other_endings": ["in the same DFT with InTe ending in Te, In at 1.8 Å, which ranks 0.54 J/m² behind: electron barrier 0.73 eV, hole barrier 0.88 eV, dipole +0.10 eV and work of separation 1.07 J/m², with a bare work function of 4.96 eV for InTe and Te–Fe nearest across (its joined cell's furthest atom, of Te, moved 0.37 Å; less sure, for states deep in a bare slab's gap)"], "bonding": "shortest distance across 2.49 Å (In–Fe, the film's atom first); contacts within 1.17 times their covalent radii and 0.7 Å of both atoms' shortest: In–Fe 7.2 per nm² at 2.49–3.17 Å, In–P 5.4 per nm² at 2.54–2.88 Å, Te–Fe 0.9 per nm² at 2.60 Å", "structure": {"cell_A": [[0.0, 11.242, 0.0], [-9.836, -5.621, 0.0], [0.0, 0.0, 50.4]], "symbols": "Fe P P Fe P P Fe P P Fe P P Fe P P Fe P P Fe P P Fe P P Fe P P Fe P P Fe P P Fe P P Fe P P Fe P P Fe P P Fe P P Fe P P Fe P P Fe P P Fe P P Fe P P Fe P P Fe P P Fe P P Fe P P Fe P P Fe P P Fe P P Fe P P Fe P P Fe P P Fe P P Fe P P Fe P P Fe P P Fe P P Fe P P Fe P P Fe P P Fe P P Fe P P Fe P P Fe P P Fe P P Fe P P Fe P P Fe P P Fe P P Fe P P Fe P P Fe P P Fe P P Fe P P Fe P P Fe P P Fe P P Fe P P Fe P P Fe P P Fe P P Fe P P Fe P P Fe P P Fe P P Fe P P Fe P P Fe P P Fe P P Te In Te In Te In Te In Te In Te In Te In Te In Te In Te In Te In Te In Te In Te In Te In Te In Te In Te In Te In Te In Te In Te In Te In Te In Te In Te In Te In Te In", "substrate_atoms": 204, "positions_from_the_learned_potential_A": [[-4.92, 0.0, 7.08], [-0.79, 3.6, 7.06], [-4.12, 2.02, 7.07], [-2.46, 2.81, 8.29], [-3.29, 4.89, 8.26], [-1.62, 0.74, 8.27], [-4.92, 0.0, 9.69], [-0.84, 3.56, 9.67], [-4.08, 2.07, 9.67], [-2.46, 2.81, 11.01], [-3.3, 4.89, 11.01], [-1.62, 0.73, 11.01], [-4.92, 0.0, 12.35], [-0.84, 3.55, 12.35], [-4.08, 2.08, 12.35], [-2.46, 2.81, 13.71], [-3.3, 4.89, 13.71], [-1.62, 0.73, 13.71], [-4.92, 0.0, 15.06], [-0.84, 3.55, 15.06], [-4.08, 2.08, 15.06], [-2.46, 2.81, 16.42], [-3.3, 4.89, 16.42], [-1.62, 0.73, 16.42], [-4.92, 0.0, 17.77], [-0.84, 3.55, 17.77], [-4.08, 2.08, 17.77], [-2.46, 2.81, 19.13], [-3.3, 4.89, 19.13], [-1.62, 0.73, 19.13], [-4.92, 0.0, 20.48], [-0.84, 3.55, 20.48], [-4.08, 2.08, 20.48], [-2.46, 2.81, 21.84], [-3.3, 4.89, 21.84], [-1.62, 0.73, 21.84], [-4.92, 0.0, 23.2], [-0.84, 3.55, 23.2], [-4.08, 2.08, 23.2], [-2.46, 2.82, 24.55], [-3.3, 4.89, 24.56], [-1.62, 0.73, 24.55], [-4.91, -0.01, 25.84], [-0.84, 3.54, 25.88], [-4.1, 2.08, 25.87], [-2.5, 2.81, 27.27], [-3.3, 4.89, 27.33], [-1.63, 0.72, 27.32], [-4.96, 0.01, 28.48], [-0.76, 3.55, 28.38], [-4.21, 2.04, 28.42], [-4.92, 5.62, 7.08], [-0.79, 9.22, 7.06], [-4.12, 7.64, 7.07], [-2.46, 8.43, 8.29], [-3.29, -0.74, 8.26], [-1.62, 6.36, 8.27], [-4.92, 5.62, 9.69], [-0.84, 9.18, 9.67], [-4.08, 7.69, 9.67], [-2.46, 8.43, 11.01], [-3.3, -0.73, 11.01], [-1.62, 6.35, 11.01], [-4.92, 5.62, 12.35], [-0.84, 9.17, 12.35], [-4.08, 7.7, 12.35], [-2.46, 8.43, 13.71], [-3.3, -0.73, 13.71], [-1.62, 6.36, 13.71], [-4.92, 5.62, 15.06], [-0.84, 9.17, 15.06], [-4.08, 7.7, 15.06], [-2.46, 8.43, 16.42], [-3.3, -0.73, 16.42], [-1.62, 6.36, 16.42], [-4.92, 5.62, 17.77], [-0.84, 9.17, 17.77], [-4.08, 7.7, 17.77], [-2.46, 8.43, 19.13], [-3.3, -0.73, 19.13], [-1.62, 6.36, 19.13], [-4.92, 5.62, 20.48], [-0.84, 9.17, 20.48], [-4.08, 7.7, 20.48], [-2.46, 8.43, 21.84], [-3.3, -0.73, 21.84], [-1.62, 6.36, 21.84], [-4.92, 5.62, 23.2], [-0.84, 9.17, 23.2], [-4.08, 7.7, 23.2], [-2.46, 8.43, 24.53], [-3.3, -0.73, 24.55], [-1.61, 6.35, 24.56], [-4.9, 5.62, 25.87], [-0.85, 9.17, 25.89], [-4.07, 7.7, 25.88], [-2.43, 8.43, 27.25], [-3.3, -0.74, 27.34], [-1.58, 6.35, 27.35], [-4.93, 5.66, 28.54], [-0.77, 9.21, 28.64], [-4.11, 7.65, 28.41], [-9.83, 5.62, 7.08], [-5.71, -2.02, 7.06], [-9.04, -3.6, 7.07], [-7.38, -2.81, 8.29], [-8.21, -0.74, 8.26], [-6.53, 6.36, 8.27], [-9.83, -5.62, 9.69], [-5.76, -2.07, 9.67], [-9.0, -3.55, 9.67], [-7.38, -2.81, 11.01], [-8.22, -0.73, 11.01], [-6.54, 6.35, 11.01], [0.0, 0.0, 12.35], [-5.76, -2.08, 12.35], [-9.0, -3.55, 12.35], [-7.38, -2.81, 13.71], [-8.22, -0.73, 13.71], [-6.54, 6.36, 13.71], [0.0, 0.0, 15.06], [-5.76, -2.08, 15.06], [-9.0, -3.55, 15.06], [-7.38, -2.81, 16.42], [-8.22, -0.73, 16.42], [-6.54, 6.36, 16.42], [0.0, 0.0, 17.77], [-5.76, -2.08, 17.77], [-9.0, -3.55, 17.77], [-7.38, -2.81, 19.13], [-8.22, -0.73, 19.13], [-6.54, 6.36, 19.13], [0.0, 0.0, 20.48], [-5.76, -2.08, 20.48], [-9.0, -3.55, 20.48], [-7.38, -2.81, 21.84], [-8.22, -0.73, 21.84], [-6.54, 6.36, 21.84], [0.0, 0.0, 23.2], [-5.76, -2.08, 23.2], [-9.0, -3.55, 23.2], [-7.38, -2.81, 24.53], [-8.22, -0.73, 24.54], [-6.53, 6.35, 24.55], [-0.01, -0.0, 25.85], [-5.74, -2.07, 25.87], [-9.01, -3.55, 25.85], [-7.36, -2.81, 27.19], [-8.21, -0.73, 27.24], [-6.54, 6.34, 27.27], [-9.81, -5.6, 28.48], [-5.72, -2.04, 28.52], [-9.03, -3.62, 28.35], [-9.83, 0.0, 7.08], [-5.71, 3.6, 7.06], [-9.04, 2.02, 7.07], [-7.38, 2.81, 8.29], [-8.21, 4.89, 8.26], [-6.53, 0.74, 8.27], [-9.83, 0.0, 9.69], [-5.76, 3.56, 9.67], [-9.0, 2.07, 9.67], [-7.38, 2.81, 11.01], [-8.22, 4.89, 11.01], [-6.54, 0.73, 11.01], [0.0, 5.62, 12.35], [-5.76, 3.55, 12.35], [-9.0, 2.08, 12.35], [-7.38, 2.81, 13.71], [-8.22, 4.89, 13.71], [-6.54, 0.73, 13.71], [0.0, 5.62, 15.06], [-5.76, 3.55, 15.06], [-9.0, 2.08, 15.06], [-7.38, 2.81, 16.42], [-8.22, 4.89, 16.42], [-6.54, 0.73, 16.42], [0.0, 5.62, 17.77], [-5.76, 3.55, 17.77], [-9.0, 2.08, 17.77], [-7.38, 2.81, 19.13], [-8.22, 4.89, 19.13], [-6.54, 0.73, 19.13], [0.0, 5.62, 20.48], [-5.76, 3.55, 20.48], [-9.0, 2.08, 20.48], [-7.38, 2.81, 21.84], [-8.22, 4.89, 21.84], [-6.54, 0.73, 21.84], [0.0, 5.62, 23.2], [-5.76, 3.55, 23.2], [-9.0, 2.08, 23.2], [-7.38, 2.81, 24.51], [-8.22, 4.89, 24.55], [-6.53, 0.73, 24.55], [-0.0, 5.62, 25.89], [-5.77, 3.55, 25.87], [-9.0, 2.08, 25.89], [-7.39, 2.81, 27.16], [-8.22, 4.87, 27.27], [-6.55, 0.75, 27.25], [-9.79, -0.05, 28.62], [-5.81, 3.6, 28.64], [-8.96, 2.08, 28.66], [-6.82, 0.84, 43.34], [-7.29, 3.26, 41.9], [-9.15, 1.65, 39.79], [-6.81, 0.85, 38.08], [-7.28, 3.26, 36.24], [-9.22, 1.62, 34.33], [-6.78, 0.82, 32.5], [-7.42, 3.01, 30.62], [-4.01, 8.87, 43.34], [-4.48, 0.05, 41.9], [-6.34, -1.56, 39.79], [-4.0, 8.88, 38.08], [-4.47, 0.05, 36.24], [-6.37, -1.6, 34.36], [-4.09, 8.76, 32.28], [-4.4, 0.06, 30.89], [-8.22, -3.17, 43.34], [-8.7, -0.76, 41.9], [-0.72, 3.25, 39.79], [-8.22, -3.16, 38.08], [-8.69, -0.75, 36.24], [-0.7, 3.35, 34.24], [-8.2, -3.15, 32.12], [-7.69, -0.84, 30.07], [-1.2, 5.66, 43.34], [-1.67, 8.08, 41.9], [-3.53, 6.47, 39.79], [-1.19, 5.67, 38.08], [-1.66, 8.08, 36.24], [-3.55, 6.45, 34.32], [-0.88, 5.68, 31.13], [-1.69, 8.36, 30.83], [-5.41, 4.86, 43.34], [-5.89, 7.28, 41.9], [-7.74, 5.66, 39.79], [-5.41, 4.87, 38.08], [-5.87, 7.28, 36.24], [-7.77, 5.77, 34.4], [-5.56, 4.77, 32.66], [-6.28, 6.81, 30.38], [-9.63, 4.06, 43.34], [-0.27, 0.85, 41.9], [-2.12, -0.76, 39.79], [-9.62, 4.06, 38.08], [-0.25, 0.85, 36.24], [-2.19, -0.74, 34.28], [-9.55, 4.13, 32.54], [-0.48, 0.81, 30.8], [-2.6, 1.65, 43.34], [-3.08, 4.06, 41.9], [-4.93, 2.45, 39.79], [-2.6, 1.65, 38.08], [-3.06, 4.06, 36.24], [-4.96, 2.46, 34.44], [-2.72, 2.0, 32.18], [-3.47, 4.76, 30.42]], "relaxed_positions_A": [[-4.92, 0.0, 7.08], [-0.79, 3.6, 7.06], [-4.12, 2.02, 7.07], [-2.46, 2.81, 8.29], [-3.29, 4.89, 8.26], [-1.62, 0.74, 8.27], [-4.92, 0.0, 9.69], [-0.84, 3.56, 9.67], [-4.08, 2.07, 9.67], [-2.46, 2.81, 11.01], [-3.3, 4.89, 11.01], [-1.62, 0.73, 11.01], [-4.92, 0.0, 12.35], [-0.84, 3.55, 12.35], [-4.08, 2.08, 12.35], [-2.46, 2.81, 13.71], [-3.3, 4.89, 13.71], [-1.62, 0.73, 13.71], [-4.92, 0.0, 15.06], [-0.84, 3.55, 15.06], [-4.08, 2.08, 15.06], [-2.46, 2.81, 16.42], [-3.3, 4.89, 16.42], [-1.62, 0.73, 16.42], [-4.92, 0.0, 17.77], [-0.84, 3.55, 17.77], [-4.08, 2.08, 17.77], [-2.46, 2.81, 19.13], [-3.3, 4.89, 19.13], [-1.62, 0.73, 19.13], [-4.92, 0.0, 20.48], [-0.84, 3.55, 20.48], [-4.08, 2.08, 20.48], [-2.46, 2.81, 21.84], [-3.3, 4.89, 21.84], [-1.62, 0.73, 21.84], [-4.92, 0.0, 23.2], [-0.84, 3.55, 23.2], [-4.08, 2.08, 23.2], [-2.46, 2.81, 24.58], [-3.3, 4.89, 24.57], [-1.62, 0.73, 24.58], [-4.91, -0.0, 25.89], [-0.85, 3.56, 25.89], [-4.1, 2.06, 25.89], [-2.49, 2.79, 27.34], [-3.31, 4.89, 27.36], [-1.61, 0.71, 27.41], [-5.0, -0.03, 28.56], [-0.78, 3.61, 28.42], [-4.21, 2.0, 28.49], [-4.92, 5.62, 7.08], [-0.79, 9.22, 7.06], [-4.12, 7.64, 7.07], [-2.46, 8.43, 8.29], [-3.29, -0.74, 8.26], [-1.62, 6.36, 8.27], [-4.92, 5.62, 9.69], [-0.84, 9.18, 9.67], [-4.08, 7.69, 9.67], [-2.46, 8.43, 11.01], [-3.3, -0.73, 11.01], [-1.62, 6.35, 11.01], [-4.92, 5.62, 12.35], [-0.84, 9.17, 12.35], [-4.08, 7.7, 12.35], [-2.46, 8.43, 13.71], [-3.3, -0.73, 13.71], [-1.62, 6.36, 13.71], [-4.92, 5.62, 15.06], [-0.84, 9.17, 15.06], [-4.08, 7.7, 15.06], [-2.46, 8.43, 16.42], [-3.3, -0.73, 16.42], [-1.62, 6.36, 16.42], [-4.92, 5.62, 17.77], [-0.84, 9.17, 17.77], [-4.08, 7.7, 17.77], [-2.46, 8.43, 19.13], [-3.3, -0.73, 19.13], [-1.62, 6.36, 19.13], [-4.92, 5.62, 20.48], [-0.84, 9.17, 20.48], [-4.08, 7.7, 20.48], [-2.46, 8.43, 21.84], [-3.3, -0.73, 21.84], [-1.62, 6.36, 21.84], [-4.92, 5.62, 23.2], [-0.84, 9.17, 23.2], [-4.08, 7.7, 23.2], [-2.45, 8.43, 24.55], [-3.3, -0.74, 24.57], [-1.62, 6.36, 24.56], [-4.9, 5.62, 25.89], [-0.85, 9.17, 25.92], [-4.04, 7.68, 25.9], [-2.44, 8.43, 27.28], [-3.29, -0.75, 27.41], [-1.61, 6.36, 27.36], [-4.96, 5.6, 28.54], [-0.76, 9.25, 28.68], [-4.12, 7.6, 28.7], [-9.83, 5.62, 7.08], [-5.71, -2.02, 7.06], [-9.04, -3.6, 7.07], [-7.38, -2.81, 8.29], [-8.21, -0.74, 8.26], [-6.53, 6.36, 8.27], [-9.83, -5.62, 9.69], [-5.76, -2.07, 9.67], [-9.0, -3.55, 9.67], [-7.38, -2.81, 11.01], [-8.22, -0.73, 11.01], [-6.54, 6.35, 11.01], [0.0, 0.0, 12.35], [-5.76, -2.08, 12.35], [-9.0, -3.55, 12.35], [-7.38, -2.81, 13.71], [-8.22, -0.73, 13.71], [-6.54, 6.36, 13.71], [0.0, 0.0, 15.06], [-5.76, -2.08, 15.06], [-9.0, -3.55, 15.06], [-7.38, -2.81, 16.42], [-8.22, -0.73, 16.42], [-6.54, 6.36, 16.42], [0.0, 0.0, 17.77], [-5.76, -2.08, 17.77], [-9.0, -3.55, 17.77], [-7.38, -2.81, 19.13], [-8.22, -0.73, 19.13], [-6.54, 6.36, 19.13], [0.0, 0.0, 20.48], [-5.76, -2.08, 20.48], [-9.0, -3.55, 20.48], [-7.38, -2.81, 21.84], [-8.22, -0.73, 21.84], [-6.54, 6.36, 21.84], [0.0, 0.0, 23.2], [-5.76, -2.08, 23.2], [-9.0, -3.55, 23.2], [-7.38, -2.81, 24.56], [-8.22, -0.73, 24.55], [-6.53, 6.35, 24.56], [-0.01, 0.0, 25.9], [-5.71, -2.07, 25.86], [-9.01, -3.56, 25.86], [-7.34, -2.8, 27.25], [-8.22, -0.73, 27.26], [-6.52, 6.35, 27.26], [-9.73, -5.55, 28.59], [-5.65, -2.07, 28.42], [-9.02, -3.58, 28.34], [-9.83, 0.0, 7.08], [-5.71, 3.6, 7.06], [-9.04, 2.02, 7.07], [-7.38, 2.81, 8.29], [-8.21, 4.89, 8.26], [-6.53, 0.74, 8.27], [-9.83, 0.0, 9.69], [-5.76, 3.56, 9.67], [-9.0, 2.07, 9.67], [-7.38, 2.81, 11.01], [-8.22, 4.89, 11.01], [-6.54, 0.73, 11.01], [0.0, 5.62, 12.35], [-5.76, 3.55, 12.35], [-9.0, 2.08, 12.35], [-7.38, 2.81, 13.71], [-8.22, 4.89, 13.71], [-6.54, 0.73, 13.71], [0.0, 5.62, 15.06], [-5.76, 3.55, 15.06], [-9.0, 2.08, 15.06], [-7.38, 2.81, 16.42], [-8.22, 4.89, 16.42], [-6.54, 0.73, 16.42], [0.0, 5.62, 17.77], [-5.76, 3.55, 17.77], [-9.0, 2.08, 17.77], [-7.38, 2.81, 19.13], [-8.22, 4.89, 19.13], [-6.54, 0.73, 19.13], [0.0, 5.62, 20.48], [-5.76, 3.55, 20.48], [-9.0, 2.08, 20.48], [-7.38, 2.81, 21.84], [-8.22, 4.89, 21.84], [-6.54, 0.73, 21.84], [0.0, 5.62, 23.2], [-5.76, 3.55, 23.2], [-9.0, 2.08, 23.2], [-7.38, 2.81, 24.54], [-8.23, 4.88, 24.56], [-6.53, 0.74, 24.56], [-0.01, 5.62, 25.91], [-5.77, 3.55, 25.89], [-9.01, 2.08, 25.9], [-7.4, 2.81, 27.23], [-8.21, 4.87, 27.28], [-6.55, 0.76, 27.29], [-9.82, -0.04, 28.62], [-5.78, 3.57, 28.65], [-9.01, 2.08, 28.66], [-6.81, 1.1, 43.38], [-7.29, 3.52, 41.94], [-9.14, 1.91, 39.83], [-6.81, 1.11, 38.13], [-7.28, 3.52, 36.29], [-9.92, 1.24, 33.85], [-6.96, 1.03, 32.62], [-7.65, 3.22, 30.58], [-4.0, 9.13, 43.38], [-4.48, 0.31, 41.94], [-6.33, -1.31, 39.83], [-4.0, 9.14, 38.13], [-4.46, 0.31, 36.29], [-6.48, -1.4, 34.39], [-4.1, 9.1, 32.67], [-4.41, 0.19, 30.97], [-8.22, -2.91, 43.38], [-8.69, -0.5, 41.94], [-0.71, 3.51, 39.83], [-8.21, -2.9, 38.13], [-8.68, -0.5, 36.29], [-0.67, 3.61, 34.21], [-8.18, -3.1, 32.23], [-7.49, -0.33, 29.93], [-1.19, 5.92, 43.38], [-1.67, 8.34, 41.94], [-3.52, 6.72, 39.83], [-1.19, 5.93, 38.13], [-1.65, 8.34, 36.29], [-3.4, 6.6, 34.32], [-1.02, 5.82, 30.99], [-2.33, 8.33, 30.45], [-5.41, 5.12, 43.38], [-5.88, 7.53, 41.94], [-7.74, 5.92, 39.83], [-5.4, 5.13, 38.13], [-5.87, 7.53, 36.29], [-7.85, 5.91, 34.39], [-5.5, 5.06, 32.73], [-7.04, 6.19, 30.09], [-9.62, 4.31, 43.38], [-0.26, 1.11, 41.94], [-2.12, -0.5, 39.83], [-9.62, 4.32, 38.13], [-0.25, 1.11, 36.29], [-2.23, -0.51, 34.42], [-9.75, 4.18, 32.83], [-0.56, 0.73, 30.92], [-2.6, 1.91, 43.38], [-3.07, 4.32, 41.94], [-4.93, 2.71, 39.83], [-2.59, 1.91, 38.13], [-3.06, 4.32, 36.29], [-5.06, 2.71, 34.45], [-2.75, 2.0, 32.44], [-3.6, 4.68, 30.48]], "largest_force_eV_per_A": 0.056}, "notes_on_the_results": {"warnings": ["Alone, the slab of FeP₂ has states deep in its gap, as a face that isn't fully reconstructed does. Its bare levels, the dipole and the work may therefore be far from a real surface's, and so may the line-up where the crystals hardly bond.", "The joined cell has rearranged, moving an atom of In in InTe by 1.9 Å, and another search could end elsewhere."]}, "run_times": ["structure search with the learned potential PET-MAD and D3 (260 atoms): 535 s on 16 vCPUs (AMD EPYC).", "r²SCAN+rVV10 potentials and edges of a bulk crystal in our DFT code (6 atoms): 7 s on 16 vCPUs (AMD EPYC).", "HSE06 band edges of a bulk crystal in our DFT code (6 atoms): 6 s on 16 vCPUs (AMD EPYC).", "r²SCAN+rVV10 relaxation of a slab in our DFT code, 5 runs (56 to 260 atoms): 74 to 2,864 s each on 16 vCPUs (Intel Xeon).", "r²SCAN+rVV10 single point of a slab in our DFT code, 2 runs (260 atoms): 469 to 595 s each on 60 vCPUs (AMD EPYC).", "r²SCAN+rVV10 single point of a slab in our DFT code, 3 runs (56 to 204 atoms): 60 to 792 s each on 16 vCPUs (Intel Xeon)."]}